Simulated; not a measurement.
{"formula": "La10Si17", "space_group": "Imm2", "property": "orbital make-up of the electronic states", "method": {"name": "r²SCAN, with Löwdin's projections of the states", "program": "our DFT code", "known_error": "In our tests on 61 crystals, our DFT code and VASP agreed within 0.05 eV on a centre and 1 point on a share nine times in ten, but another choice of orbitals often changes a share by 10 to 60% of itself, and typically moves a centre by 0.1 eV, or by 0.3 for an early metal's d and 0.7 for a metal's p."}, "notes": ["Our DFT code projects the states on free atoms' orbitals, made orthogonal by Löwdin's method, and our own script averages over energy, so counts and shares are approximate.", "A shell's centre is the mean energy of the middle 80% of its filled states, over all its element's atoms, and its marks are the means around their 10% and 90% points. Its count includes its share of the bonds, so a formally empty shell has one too.", "Energies are from the Fermi level, and states are counted down to −12 eV, or −17 for La 5d and Si 3p. A shell may have gaps between its marks, so its centre is a mean and needn't be a level. Weight in a distant band can pull a mark far out, and the centre too.", "Densities of states are of both spins, and are converged to about 5%, except beside narrow peaks and in dips. Those at the Fermi level are averaged over about 0.1 eV, so beside a steep edge they take in its tail.", "The rest of the states lies in shells that aren't named, such as most elements' outer s, or in no orbital, as between the atoms. Most metals' empty p shells aren't projected on, so their neighbours' counts and shares take in part of that weight.", "The d shell of La is wide enough to take in part of the neighbours' states, so its weight in the filled states and at the Fermi level can be too high.", "The f shell of La is empty in the free atom, so its count is mixed in from other states, and its weight in the filled states and at the Fermi level depends much on the projection."], "structure": {"cell": {"a": 8.805, "b": 20.317, "c": 7.038}, "sites": [["La", "4c", 0.2474, 0, 0], ["La", "8e", 0.2488, 0.4004, 0.0012], ["La", "8e", 0.2492, 0.2997, 0.5007], ["Si", "2a", 0, 0, 0.3247], ["Si", "2a", 0, 0, 0.6684], ["Si", "2b", 0, 0.5, 0.1563], ["Si", "4d", 0, 0.1012, 0.8403], ["Si", "4d", 0, 0.1076, 0.1767], ["Si", "4d", 0, 0.198, 0.653], ["Si", "4d", 0, 0.297, 0.1767], ["Si", "4d", 0, 0.2996, 0.8338], ["Si", "4d", 0, 0.3999, 0.3353], ["Si", "4d", 0, 0.4041, 0.6724]], "relaxed_in": "r²SCAN", "starting_structure": "a guess, made by putting other elements into another crystal's structure, and relaxing or resizing it with learned potentials"}, "values": {"filled_shells": {"La 5d": {"electrons_per_atom": 2.3, "centre_eV": -2.34, "lower_mark_eV": -7.7, "upper_mark_eV": -0.4}, "La 4f": {"electrons_per_atom": 0.2, "centre_eV": -1.74, "lower_mark_eV": -5.6, "upper_mark_eV": -0.2}, "Si 3p": {"electrons_per_atom": 2.8, "centre_eV": -3.23, "lower_mark_eV": -7.6, "upper_mark_eV": -1.1}}, "states_at_the_fermi_level_per_eV_per_atom": 0.33, "mean_states_per_eV_per_atom_in_ranges_from_the_fermi_level": {"−1.5 to 0 eV": 0.43, "−0.3 to 0 eV": 0.38, "0 to 0.3 eV": 0.35, "0 to 1.5 eV": 0.55}, "shares_at_the_fermi_level_percent": {"La 5d": 49, "Si 3p": 33, "La 4f": 8, "the rest": 10}, "states_at_the_fermi_level_per_eV_per_atom_of_its_element": {"La 5d": 0.44, "La 4f": 0.075, "Si 3p": 0.17}}, "ground_state": {"method": "r²SCAN", "program": "our DFT code", "energy_above_hull_meV_per_atom": 2, "magnetic_order": "none"}, "notes_on_the_results": {"notes": ["Within 1.5 eV of the Fermi level the density of states, per eV and atom and averaged over about 0.1 eV, is highest (0.78) at the upper end of that range. Within 1.5 eV of the Fermi level it is lowest (0.29) at −0.95 eV."]}, "run_times": {"this_property": ["Our DFT code, r²SCAN single point with density of states (27 atoms, 6×6×6 k-mesh, 10×10×10 k-mesh for the density of states): 5.5 min on 16 vCPUs (AMD EPYC)."]}}